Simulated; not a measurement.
{"series": "Thermal ALD on C54-TiSi₂(131) with SiH3Cl", "what_changes": "the metal's precursor", "about": "These values are gathered from the members' own records, and the series may have further members that aren't given here. A pair of members is compared in the methods that have both. The methods disagree on it if two put it in opposite orders, each by more than any stated margin, and it's otherwise too close to tell if one is within that margin. Signs are counted likewise. A percentage is null where the mean size is within the margin. Agreement between methods doesn't show that they're right.", "quantities": [{"quantity": "the lowest temperature at which the film grows, limited or not, in K", "methods_and_checks": ["Our own mean-field simulations of thermal ALD on one face of the film, every 25 °C from 50 to 650 °C, with rate constants from plane-wave DFT: rev-vdW-DF2's structures and vibrations, and each functional's single points. The model has only the film's own surface and buries free carbon only where a quantity says so, so it can miss the decomposition that ends a real window. It assumes that by-products never return, so that an uphill cycle can run, that a dose of Si or B limits itself, and that just one layer of a compound film can react in a cycle, and mixes freely. It also assumes that H and a co-reactant's own species don't crowd the precursor's, though in DFT's layers they do. Many windows rest on that, so a note gives rev-vdW-DF2's value with shared crowding where it differs. Each cycle has its own list of steps, whose choice can change a carbon-bearing precursor's growth hundreds of times, and decide whether there is any. A full layer can jam, since a step's products need their whole size in it, which can give a false lack of growth. Growth can be very sensitive to those sizes: making one residue 7% smaller cut one cycle's a hundredfold, and giving fragments that differ only in H their own sizes, in place of one, moved some onsets by over 200 K, in several functionals alike. Growth counts as the film's where it's near its composition, the precursor doesn't go on depositing with its residues, and no one foreign solid stays favoured, with over one atom a nm² of its foreign elements on the face, through all the doses (in unlimited growth, the precursor's) of the last cycle, or of most of the last ones where they swing. One usually is after some dose, so a real film may be impure. Growth doesn't count as self-limited where a longer dose of the precursor, or of a co-reactant with Al or Zn, was found to raise the deposit steeply, to several layers. All four functionals put every checked deposition from a halide, a carbonyl or RuO4 too far uphill, by about half of its enthalpy's mean size, so a lack of growth, or etching, may be false even where they agree. This model missed our pass mark against published processes (70% of each outcome right, and temperatures within 50 K, better than guessing their median and 75% in order). So did an earlier version, whose cases guided its changes. It ran at its own doses, on flat faces, and is fitted to no case, but wasn't built blind to any. Growth counted, self-limited or not, at any temperature that the paper tried, unless one foreign solid stayed favoured. The figures are rev-vdW-DF2's. Its new cases are too few for a pass. Of 6 processes that grew the metal, it grew it in 3, but all of those are just old cases with one more dose. In 6 that grew an oxide or a nitride, it grew no metal, but nothing else either. For 7 precursors, its temperatures of decomposition were a mean 219 K from the published ones (42% of the absolute temperature; +162 K with its sign), or 120 K (23%; +40 K) if their carbon can become graphite, against 85 K for guessing their median. Many of the published ones are only upper bounds, and one is disputed. On the old cases, which are no test of the changes, it grew the metal in 19 of the 24 that did (RPBE in 4, and rev-vdW-DF2 in 2 if every adsorbate crowds every other), and wrongly in 3 of the 11 that didn't. It was off by 78 K (16%; +58 K) in 18 lowest reported temperatures of growth, against 47 K for guessing, and by 267 K (50%; +255 K) in 8 of decomposition, or 126 K (24%; +37 K) with graphite, against 86 K. Temperatures outside 50 to 650 °C count as those ends, and without graphite 9 of the 15 precursors didn't decompose below 650 °C. Most of the processes that grew the metal burn the ligands of Ru, Rh or Ir, and none confirms the model's growth from a chloride, or of a silicide or an aluminide. The model also missed our pass mark on published processes for Co, Cu, Ni, Pt, W and four nitrides, with no silicide or aluminide among them. They were listed beforehand, but the model was then changed after runs on closely related cycles, and a few weren't calculated. In rev-vdW-DF2 it grew the metal in 13 of 15 that did (7 if every adsorbate crowds every other, and 4 in RPBE), though two of those were only a Cu precursor's own decomposition. The count stayed at 13 until more of nitrogen's steps were added, which made it 14, but that came after these results had been seen, so the gain is no test. It grew the metal in just 2 of 12 more that had been set aside as poorer tests. It grew a conducting nitride in 2 of 10 that did, and only from 450 °C. Of 28 that gave an oxide, another nitride or nothing, it wrongly grew the conductor in 11 (4 with that crowding), and nothing in 14. With O₂ or O₃ as the only co-reactant, all 12 processes of Co, Cu, Ni and W really gave oxides, but it gave the metal in 7. It was off by a mean 122 K (23% of the absolute temperature; +89 K with its sign) in 11 lowest reported temperatures of growth, most of all on the nitrides, against 79 K for guessing their median. In 11 temperatures of decomposition, many only bounds and none on Cu or Ni, it was off by 264 K (51%; +264 K), or 135 K (26%; +84 K) with graphite, against 66 K. Those figures count as 650 °C the 2 that didn't grow below that, and the 7 that didn't decompose (1 with graphite)."], "members": [{"member": "Ti(C6H6)2", "note": "None up to 923 K in rev-vdW-DF2, r²SCAN+rVV10, optB88-vdW and RPBE. The precursor's carbon has no sink in the model's main runs, so any that stays shuts the face, and limits the growth by assumption. A lack of deposition by the precursor alone, or a window's upper end, is therefore no sign that it's stable. In the other limit, if its carbon can also become graphite with no barrier, which may be too easy, the precursor alone first goes on depositing at 325 °C in rev-vdW-DF2. Near or below the simulated amounts of Si*, DFT's layers rebuild the face or react, so their saturation is unsure, and a real face may go on reacting."}, {"member": "Ti(CH3)2Cp2", "note": "None up to 923 K in rev-vdW-DF2, r²SCAN+rVV10, optB88-vdW and RPBE. The precursor's carbon has no sink in the model's main runs, so any that stays shuts the face, and limits the growth by assumption. A lack of deposition by the precursor alone, or a window's upper end, is therefore no sign that it's stable. In the other limit, if its carbon can also become graphite with no barrier, which may be too easy, the precursor alone first goes on depositing at 375 °C in rev-vdW-DF2. Near or below the simulated amounts of Si*, DFT's layers rebuild the face or react, so their saturation is unsure, and a real face may go on reacting."}, {"member": "Ti(CH3)Cl3", "note": "None up to 923 K in rev-vdW-DF2, r²SCAN+rVV10, optB88-vdW and RPBE. The cycles already deposit from 573 K in RPBE (solid SiC), and only the favouring of that solid keeps this from counting. How much of it would form wasn't calculated. Any metal from the precursor by itself grows at this compound face's rates, though it would soon cover the face, so such growth may be false. The precursor's carbon has no sink in the model's main runs, so any that stays shuts the face, and limits the growth by assumption. A lack of deposition by the precursor alone, or a window's upper end, is therefore no sign that it's stable. In the other limit, if its carbon can also become graphite with no barrier, which may be too easy, the precursor alone first goes on depositing at 275 °C in rev-vdW-DF2. TiCl3 leaves as fast as its vapour pressure in the model allows at 200 to 225 °C in r²SCAN+rVV10; 225 to 250 °C in optB88-vdW. That rate is an upper bound, and the pressure can be several powers of ten off, so any etching, onset or end of growth there is unsure. Near or below the simulated amounts of Si*, DFT's layers rebuild the face or react, so their saturation is unsure, and a real face may go on reacting."}, {"member": "Ti(CH3CH(CH3)O)4", "note": "None up to 923 K in rev-vdW-DF2, r²SCAN+rVV10, optB88-vdW and RPBE. The cycles already deposit from 498 K in RPBE (solid SiC), and only the favouring of that solid keeps this from counting. How much of it would form wasn't calculated. Any metal from the precursor by itself grows at this compound face's rates, though it would soon cover the face, so such growth may be false. The precursor's carbon has no sink in the model's main runs, so any that stays shuts the face, and limits the growth by assumption. A lack of deposition by the precursor alone, or a window's upper end, is therefore no sign that it's stable. In the other limit, if its carbon can also become graphite with no barrier, which may be too easy, the precursor alone first goes on depositing at 300 °C in rev-vdW-DF2. Near or below the simulated amounts of Si*, DFT's layers rebuild the face or react, so their saturation is unsure, and a real face may go on reacting."}, {"member": "Ti(N(CH3)2)2Cl2", "note": "None up to 923 K in rev-vdW-DF2, r²SCAN+rVV10, optB88-vdW and RPBE. The cycles already deposit from 723 K in optB88-vdW (solid SiC), and only the favouring of that solid keeps this from counting. How much of it would form wasn't calculated. Any metal from the precursor by itself grows at this compound face's rates, though it would soon cover the face, so such growth may be false. The precursor's carbon has no sink in the model's main runs, so any that stays shuts the face, and limits the growth by assumption. A lack of deposition by the precursor alone, or a window's upper end, is therefore no sign that it's stable. In the other limit, if its carbon can also become graphite with no barrier, which may be too easy, the precursor alone first goes on depositing at 500 °C in rev-vdW-DF2. Near or below the simulated amounts of Si*, DFT's layers rebuild the face or react, so their saturation is unsure, and a real face may go on reacting."}, {"member": "Ti(N(CH3)2)3Cp", "note": "None up to 923 K in rev-vdW-DF2, r²SCAN+rVV10, optB88-vdW and RPBE. As the precursor lands, a ligand already lets go of much of its hold on the metal, so its binding includes that, and its first barriers aren't those of the whole molecule. Whether a search finds such a form is partly chance, and can make similar precursors' binding differ by over 2 eV. The precursor's carbon has no sink in the model's main runs, so any that stays shuts the face, and limits the growth by assumption. A lack of deposition by the precursor alone, or a window's upper end, is therefore no sign that it's stable. In the other limit, if its carbon can also become graphite with no barrier, which may be too easy, the precursor alone first goes on depositing at 400 °C in rev-vdW-DF2. Near or below the simulated amounts of Si*, DFT's layers rebuild the face or react, so their saturation is unsure, and a real face may go on reacting."}, {"member": "Ti(N(CH3)2)4", "note": "None up to 923 K in rev-vdW-DF2, r²SCAN+rVV10, optB88-vdW and RPBE. The precursor's carbon has no sink in the model's main runs, so any that stays shuts the face, and limits the growth by assumption. A lack of deposition by the precursor alone, or a window's upper end, is therefore no sign that it's stable. In the other limit, if its carbon can also become graphite with no barrier, which may be too easy, the precursor alone first goes on depositing at 375 °C in rev-vdW-DF2. Near or below the simulated amounts of Si*, DFT's layers rebuild the face or react, so their saturation is unsure, and a real face may go on reacting."}, {"member": "TiBr4", "note": "None up to 923 K in rev-vdW-DF2 and r²SCAN+rVV10. Up to 400 °C the film is etched as TiBr3 in only some functionals (400 °C in RPBE), so that may be their error. Near or below the simulated amounts of Si*, DFT's layers rebuild the face or react, so their saturation is unsure, and a real face may go on reacting.", "optB88-vdW": 773.0, "RPBE": 573.0}, {"member": "TiCl4", "note": "None up to 923 K in r²SCAN+rVV10. With shared crowding, none. Whether the film grows up to 400 °C in rev-vdW-DF2 is reversed if a metal atom can join or leave the film with one halogen, as at a kink. Near or below the simulated amounts of Si*, DFT's layers rebuild the face or react, so their saturation is unsure, and a real face may go on reacting.", "rev-vdW-DF2": 698.0, "optB88-vdW": 698.0, "RPBE": 623.0}, {"member": "TiCpCl3", "note": "None up to 923 K in rev-vdW-DF2, r²SCAN+rVV10, optB88-vdW and RPBE. The precursor's carbon has no sink in the model's main runs, so any that stays shuts the face, and limits the growth by assumption. A lack of deposition by the precursor alone, or a window's upper end, is therefore no sign that it's stable. In the other limit, if its carbon can also become graphite with no barrier, which may be too easy, the precursor alone first goes on depositing at 425 °C in rev-vdW-DF2. Near or below the simulated amounts of Si*, DFT's layers rebuild the face or react, so their saturation is unsure, and a real face may go on reacting."}, {"member": "TiF4", "note": "With shared crowding, 748 K. TiF3 leaves as fast as its vapour pressure in the model allows at 275 to 325 °C in rev-vdW-DF2; 375 to 475 °C in r²SCAN+rVV10; 325 to 400 °C in optB88-vdW. That rate is an upper bound, and the pressure can be several powers of ten off, so any etching, onset or end of growth there is unsure. Whether the film grows up to 400 °C in rev-vdW-DF2 is reversed if a metal atom can join or leave the film with one halogen, as at a kink. Near or below the simulated amounts of Si*, DFT's layers rebuild the face or react, so their saturation is unsure, and a real face may go on reacting.", "rev-vdW-DF2": 698.0, "r²SCAN+rVV10": 723.0, "optB88-vdW": 673.0, "RPBE": 623.0}, {"member": "TiI4", "note": "With shared crowding, none. TiI3 (which is assumed to be as volatile as TiBr3) leaves as fast as its vapour pressure in the model allows at 200 to 225 °C in r²SCAN+rVV10. That rate is an upper bound, and the pressure can be several powers of ten off, so any etching, onset or end of growth there is unsure. Up to 400 °C the film is etched as TiI3 (which is assumed to be as volatile as TiBr3) in only some functionals (375 to 400 °C in RPBE), so that may be their error. Near or below the simulated amounts of Si*, DFT's layers rebuild the face or react, so their saturation is unsure, and a real face may go on reacting.", "rev-vdW-DF2": 548.0, "r²SCAN+rVV10": 748.0, "optB88-vdW": 748.0, "RPBE": 548.0}], "agreement": {"all methods but RPBE": {"on_each_member's_sign": {"agree": 3, "disagree": 0}, "on_each_pair's_order": {"agree": 0, "disagree": 2, "too_close_to_tell": 1}}, "all methods": {"on_each_member's_sign": {"agree": 4, "disagree": 0}, "on_each_pair's_order": {"agree": 0, "disagree": 4, "too_close_to_tell": 2}}, "rev-vdW-DF2 against optB88-vdW": {"on_each_member's_sign": {"agree": 3, "disagree": 0}, "on_each_pair's_order": {"agree": 0, "disagree": 2, "too_close_to_tell": 1}, "mean_difference": -58.3, "mean_absolute_difference_as_percent_of_the_mean_size": 10.6, "mean_absolute_difference_in_changes_between_members_as_percent_of_their_mean_size": 300.0}, "r²SCAN+rVV10 against optB88-vdW": {"on_each_member's_sign": {"agree": 2, "disagree": 0}, "on_each_pair's_order": {"agree": 0, "disagree": 0, "too_close_to_tell": 1}, "mean_absolute_difference_as_percent_of_the_mean_size": 3.5, "mean_absolute_difference_in_changes_between_members_as_percent_of_their_mean_size": 66.7}, "RPBE against optB88-vdW": {"on_each_member's_sign": {"agree": 4, "disagree": 0}, "on_each_pair's_order": {"agree": 0, "disagree": 4, "too_close_to_tell": 2}, "mean_difference": -131.0, "mean_absolute_difference_as_percent_of_the_mean_size": 18.2, "mean_absolute_difference_in_changes_between_members_as_percent_of_their_mean_size": 164.3}}}, {"quantity": "the lowest temperature at which the precursor by itself goes on depositing its metal, or a carbide, nitride, oxide or phosphide of it, in K", "methods_and_checks": ["Our own mean-field simulations of thermal ALD on one face of the film, every 25 °C from 50 to 650 °C, with rate constants from plane-wave DFT: rev-vdW-DF2's structures and vibrations, and each functional's single points. The model has only the film's own surface and buries free carbon only where a quantity says so, so it can miss the decomposition that ends a real window. It assumes that by-products never return, so that an uphill cycle can run, that a dose of Si or B limits itself, and that just one layer of a compound film can react in a cycle, and mixes freely. It also assumes that H and a co-reactant's own species don't crowd the precursor's, though in DFT's layers they do. Many windows rest on that, so a note gives rev-vdW-DF2's value with shared crowding where it differs. Each cycle has its own list of steps, whose choice can change a carbon-bearing precursor's growth hundreds of times, and decide whether there is any. A full layer can jam, since a step's products need their whole size in it, which can give a false lack of growth. Growth can be very sensitive to those sizes: making one residue 7% smaller cut one cycle's a hundredfold, and giving fragments that differ only in H their own sizes, in place of one, moved some onsets by over 200 K, in several functionals alike. Growth counts as the film's where it's near its composition, the precursor doesn't go on depositing with its residues, and no one foreign solid stays favoured, with over one atom a nm² of its foreign elements on the face, through all the doses (in unlimited growth, the precursor's) of the last cycle, or of most of the last ones where they swing. One usually is after some dose, so a real film may be impure. Growth doesn't count as self-limited where a longer dose of the precursor, or of a co-reactant with Al or Zn, was found to raise the deposit steeply, to several layers. All four functionals put every checked deposition from a halide, a carbonyl or RuO4 too far uphill, by about half of its enthalpy's mean size, so a lack of growth, or etching, may be false even where they agree. This model missed our pass mark against published processes (70% of each outcome right, and temperatures within 50 K, better than guessing their median and 75% in order). So did an earlier version, whose cases guided its changes. It ran at its own doses, on flat faces, and is fitted to no case, but wasn't built blind to any. Growth counted, self-limited or not, at any temperature that the paper tried, unless one foreign solid stayed favoured. The figures are rev-vdW-DF2's. Its new cases are too few for a pass. Of 6 processes that grew the metal, it grew it in 3, but all of those are just old cases with one more dose. In 6 that grew an oxide or a nitride, it grew no metal, but nothing else either. For 7 precursors, its temperatures of decomposition were a mean 219 K from the published ones (42% of the absolute temperature; +162 K with its sign), or 120 K (23%; +40 K) if their carbon can become graphite, against 85 K for guessing their median. Many of the published ones are only upper bounds, and one is disputed. On the old cases, which are no test of the changes, it grew the metal in 19 of the 24 that did (RPBE in 4, and rev-vdW-DF2 in 2 if every adsorbate crowds every other), and wrongly in 3 of the 11 that didn't. It was off by 78 K (16%; +58 K) in 18 lowest reported temperatures of growth, against 47 K for guessing, and by 267 K (50%; +255 K) in 8 of decomposition, or 126 K (24%; +37 K) with graphite, against 86 K. Temperatures outside 50 to 650 °C count as those ends, and without graphite 9 of the 15 precursors didn't decompose below 650 °C. Most of the processes that grew the metal burn the ligands of Ru, Rh or Ir, and none confirms the model's growth from a chloride, or of a silicide or an aluminide. The model also missed our pass mark on published processes for Co, Cu, Ni, Pt, W and four nitrides, with no silicide or aluminide among them. They were listed beforehand, but the model was then changed after runs on closely related cycles, and a few weren't calculated. In rev-vdW-DF2 it grew the metal in 13 of 15 that did (7 if every adsorbate crowds every other, and 4 in RPBE), though two of those were only a Cu precursor's own decomposition. The count stayed at 13 until more of nitrogen's steps were added, which made it 14, but that came after these results had been seen, so the gain is no test. It grew the metal in just 2 of 12 more that had been set aside as poorer tests. It grew a conducting nitride in 2 of 10 that did, and only from 450 °C. Of 28 that gave an oxide, another nitride or nothing, it wrongly grew the conductor in 11 (4 with that crowding), and nothing in 14. With O₂ or O₃ as the only co-reactant, all 12 processes of Co, Cu, Ni and W really gave oxides, but it gave the metal in 7. It was off by a mean 122 K (23% of the absolute temperature; +89 K with its sign) in 11 lowest reported temperatures of growth, most of all on the nitrides, against 79 K for guessing their median. In 11 temperatures of decomposition, many only bounds and none on Cu or Ni, it was off by 264 K (51%; +264 K), or 135 K (26%; +84 K) with graphite, against 66 K. Those figures count as 650 °C the 2 that didn't grow below that, and the 7 that didn't decompose (1 with graphite)."], "members": [{"member": "Ti(C6H6)2", "note": "No temperature can be given in rev-vdW-DF2, r²SCAN+rVV10, optB88-vdW and RPBE. The precursor's carbon has no sink in the model's main runs, so any that stays shuts the face, and limits the growth by assumption. A lack of deposition by the precursor alone, or a window's upper end, is therefore no sign that it's stable. In the other limit, if its carbon can also become graphite with no barrier, which may be too easy, the precursor alone first goes on depositing at 325 °C in rev-vdW-DF2."}, {"member": "Ti(CH3)2Cp2", "note": "No temperature can be given in rev-vdW-DF2, r²SCAN+rVV10, optB88-vdW and RPBE. The precursor's carbon has no sink in the model's main runs, so any that stays shuts the face, and limits the growth by assumption. A lack of deposition by the precursor alone, or a window's upper end, is therefore no sign that it's stable. In the other limit, if its carbon can also become graphite with no barrier, which may be too easy, the precursor alone first goes on depositing at 375 °C in rev-vdW-DF2."}, {"member": "Ti(CH3)Cl3", "note": "No temperature can be given in rev-vdW-DF2 and r²SCAN+rVV10. With shared crowding, 523 K. Any metal from the precursor by itself grows at this compound face's rates, though it would soon cover the face, so such growth may be false. The precursor's carbon has no sink in the model's main runs, so any that stays shuts the face, and limits the growth by assumption. A lack of deposition by the precursor alone, or a window's upper end, is therefore no sign that it's stable. In the other limit, if its carbon can also become graphite with no barrier, which may be too easy, the precursor alone first goes on depositing at 275 °C in rev-vdW-DF2. TiCl3 leaves as fast as its vapour pressure in the model allows at 200 to 225 °C in r²SCAN+rVV10; 225 to 250 °C in optB88-vdW. That rate is an upper bound, and the pressure can be several powers of ten off, so any etching, onset or end of growth there is unsure.", "optB88-vdW": 573.0, "RPBE": 598.0}, {"member": "Ti(CH3CH(CH3)O)4", "note": "No temperature can be given in rev-vdW-DF2 and r²SCAN+rVV10. With shared crowding, 823 K. Any metal from the precursor by itself grows at this compound face's rates, though it would soon cover the face, so such growth may be false. The precursor's carbon has no sink in the model's main runs, so any that stays shuts the face, and limits the growth by assumption. A lack of deposition by the precursor alone, or a window's upper end, is therefore no sign that it's stable. In the other limit, if its carbon can also become graphite with no barrier, which may be too easy, the precursor alone first goes on depositing at 300 °C in rev-vdW-DF2.", "optB88-vdW": 898.0, "RPBE": 573.0}, {"member": "Ti(N(CH3)2)2Cl2", "note": "No temperature can be given in RPBE. With shared crowding, 823 K. Any metal from the precursor by itself grows at this compound face's rates, though it would soon cover the face, so such growth may be false. The precursor's carbon has no sink in the model's main runs, so any that stays shuts the face, and limits the growth by assumption. A lack of deposition by the precursor alone, or a window's upper end, is therefore no sign that it's stable. In the other limit, if its carbon can also become graphite with no barrier, which may be too easy, the precursor alone first goes on depositing at 500 °C in rev-vdW-DF2.", "rev-vdW-DF2": 773.0, "r²SCAN+rVV10": 848.0, "optB88-vdW": 823.0}, {"member": "Ti(N(CH3)2)3Cp", "note": "No temperature can be given in rev-vdW-DF2, r²SCAN+rVV10, optB88-vdW and RPBE. As the precursor lands, a ligand already lets go of much of its hold on the metal, so its binding includes that, and its first barriers aren't those of the whole molecule. Whether a search finds such a form is partly chance, and can make similar precursors' binding differ by over 2 eV. The precursor's carbon has no sink in the model's main runs, so any that stays shuts the face, and limits the growth by assumption. A lack of deposition by the precursor alone, or a window's upper end, is therefore no sign that it's stable. In the other limit, if its carbon can also become graphite with no barrier, which may be too easy, the precursor alone first goes on depositing at 400 °C in rev-vdW-DF2."}, {"member": "Ti(N(CH3)2)4", "note": "No temperature can be given in rev-vdW-DF2, r²SCAN+rVV10, optB88-vdW and RPBE. The precursor's carbon has no sink in the model's main runs, so any that stays shuts the face, and limits the growth by assumption. A lack of deposition by the precursor alone, or a window's upper end, is therefore no sign that it's stable. In the other limit, if its carbon can also become graphite with no barrier, which may be too easy, the precursor alone first goes on depositing at 375 °C in rev-vdW-DF2."}, {"member": "TiBr4", "note": "None up to 923 K in rev-vdW-DF2, r²SCAN+rVV10, optB88-vdW and RPBE."}, {"member": "TiCl4", "note": "None up to 923 K in rev-vdW-DF2, r²SCAN+rVV10, optB88-vdW and RPBE. "}, {"member": "TiCpCl3", "note": "No temperature can be given in rev-vdW-DF2, r²SCAN+rVV10, optB88-vdW and RPBE. The precursor's carbon has no sink in the model's main runs, so any that stays shuts the face, and limits the growth by assumption. A lack of deposition by the precursor alone, or a window's upper end, is therefore no sign that it's stable. In the other limit, if its carbon can also become graphite with no barrier, which may be too easy, the precursor alone first goes on depositing at 425 °C in rev-vdW-DF2."}, {"member": "TiF4", "note": "None up to 923 K in rev-vdW-DF2, r²SCAN+rVV10, optB88-vdW and RPBE. TiF3 leaves as fast as its vapour pressure in the model allows at 375 to 400 °C in r²SCAN+rVV10; 325 °C in optB88-vdW. That rate is an upper bound, and the pressure can be several powers of ten off, so any etching, onset or end of growth there is unsure."}, {"member": "TiI4", "note": "None up to 923 K in rev-vdW-DF2, r²SCAN+rVV10, optB88-vdW and RPBE."}], "agreement": {"all methods but RPBE": {"on_each_member's_sign": {"agree": 1, "disagree": 0}, "on_each_pair's_order": {"agree": 0, "disagree": 0}}, "all methods": {"on_each_member's_sign": {"agree": 3, "disagree": 0}, "on_each_pair's_order": {"agree": 0, "disagree": 0, "too_close_to_tell": 1}}, "RPBE against optB88-vdW": {"on_each_member's_sign": {"agree": 2, "disagree": 0}, "on_each_pair's_order": {"agree": 0, "disagree": 0, "too_close_to_tell": 1}, "mean_difference": -150.0, "mean_absolute_difference_as_percent_of_the_mean_size": 23.8, "mean_absolute_difference_in_changes_between_members_as_percent_of_their_mean_size": 107.7}}}, {"quantity": "the lowest temperature at which one dose of the precursor by itself leaves a C atom a nm² in broken ligands, in K", "methods_and_checks": ["Our own mean-field simulations of thermal ALD on one face of the film, every 25 °C from 50 to 650 °C, with rate constants from plane-wave DFT: rev-vdW-DF2's structures and vibrations, and each functional's single points. The model has only the film's own surface and buries free carbon only where a quantity says so, so it can miss the decomposition that ends a real window. It assumes that by-products never return, so that an uphill cycle can run, that a dose of Si or B limits itself, and that just one layer of a compound film can react in a cycle, and mixes freely. It also assumes that H and a co-reactant's own species don't crowd the precursor's, though in DFT's layers they do. Many windows rest on that, so a note gives rev-vdW-DF2's value with shared crowding where it differs. Each cycle has its own list of steps, whose choice can change a carbon-bearing precursor's growth hundreds of times, and decide whether there is any. A full layer can jam, since a step's products need their whole size in it, which can give a false lack of growth. Growth can be very sensitive to those sizes: making one residue 7% smaller cut one cycle's a hundredfold, and giving fragments that differ only in H their own sizes, in place of one, moved some onsets by over 200 K, in several functionals alike. Growth counts as the film's where it's near its composition, the precursor doesn't go on depositing with its residues, and no one foreign solid stays favoured, with over one atom a nm² of its foreign elements on the face, through all the doses (in unlimited growth, the precursor's) of the last cycle, or of most of the last ones where they swing. One usually is after some dose, so a real film may be impure. Growth doesn't count as self-limited where a longer dose of the precursor, or of a co-reactant with Al or Zn, was found to raise the deposit steeply, to several layers. All four functionals put every checked deposition from a halide, a carbonyl or RuO4 too far uphill, by about half of its enthalpy's mean size, so a lack of growth, or etching, may be false even where they agree. This model missed our pass mark against published processes (70% of each outcome right, and temperatures within 50 K, better than guessing their median and 75% in order). So did an earlier version, whose cases guided its changes. It ran at its own doses, on flat faces, and is fitted to no case, but wasn't built blind to any. Growth counted, self-limited or not, at any temperature that the paper tried, unless one foreign solid stayed favoured. The figures are rev-vdW-DF2's. Its new cases are too few for a pass. Of 6 processes that grew the metal, it grew it in 3, but all of those are just old cases with one more dose. In 6 that grew an oxide or a nitride, it grew no metal, but nothing else either. For 7 precursors, its temperatures of decomposition were a mean 219 K from the published ones (42% of the absolute temperature; +162 K with its sign), or 120 K (23%; +40 K) if their carbon can become graphite, against 85 K for guessing their median. Many of the published ones are only upper bounds, and one is disputed. On the old cases, which are no test of the changes, it grew the metal in 19 of the 24 that did (RPBE in 4, and rev-vdW-DF2 in 2 if every adsorbate crowds every other), and wrongly in 3 of the 11 that didn't. It was off by 78 K (16%; +58 K) in 18 lowest reported temperatures of growth, against 47 K for guessing, and by 267 K (50%; +255 K) in 8 of decomposition, or 126 K (24%; +37 K) with graphite, against 86 K. Temperatures outside 50 to 650 °C count as those ends, and without graphite 9 of the 15 precursors didn't decompose below 650 °C. Most of the processes that grew the metal burn the ligands of Ru, Rh or Ir, and none confirms the model's growth from a chloride, or of a silicide or an aluminide. The model also missed our pass mark on published processes for Co, Cu, Ni, Pt, W and four nitrides, with no silicide or aluminide among them. They were listed beforehand, but the model was then changed after runs on closely related cycles, and a few weren't calculated. In rev-vdW-DF2 it grew the metal in 13 of 15 that did (7 if every adsorbate crowds every other, and 4 in RPBE), though two of those were only a Cu precursor's own decomposition. The count stayed at 13 until more of nitrogen's steps were added, which made it 14, but that came after these results had been seen, so the gain is no test. It grew the metal in just 2 of 12 more that had been set aside as poorer tests. It grew a conducting nitride in 2 of 10 that did, and only from 450 °C. Of 28 that gave an oxide, another nitride or nothing, it wrongly grew the conductor in 11 (4 with that crowding), and nothing in 14. With O₂ or O₃ as the only co-reactant, all 12 processes of Co, Cu, Ni and W really gave oxides, but it gave the metal in 7. It was off by a mean 122 K (23% of the absolute temperature; +89 K with its sign) in 11 lowest reported temperatures of growth, most of all on the nitrides, against 79 K for guessing their median. In 11 temperatures of decomposition, many only bounds and none on Cu or Ni, it was off by 264 K (51%; +264 K), or 135 K (26%; +84 K) with graphite, against 66 K. Those figures count as 650 °C the 2 that didn't grow below that, and the 7 that didn't decompose (1 with graphite)."], "members": [{"member": "Ti(C6H6)2", "note": "None up to 923 K in RPBE. Perhaps lower in rev-vdW-DF2, r²SCAN+rVV10 and optB88-vdW. The precursor's carbon has no sink in the model's main runs, so any that stays shuts the face, and limits the growth by assumption. A lack of deposition by the precursor alone, or a window's upper end, is therefore no sign that it's stable. In the other limit, if its carbon can also become graphite with no barrier, which may be too easy, the precursor alone first goes on depositing at 325 °C in rev-vdW-DF2.", "rev-vdW-DF2": 323.0, "r²SCAN+rVV10": 323.0, "optB88-vdW": 323.0}, {"member": "Ti(CH3)2Cp2", "note": "Perhaps lower in rev-vdW-DF2, r²SCAN+rVV10, optB88-vdW and RPBE. The precursor's carbon has no sink in the model's main runs, so any that stays shuts the face, and limits the growth by assumption. A lack of deposition by the precursor alone, or a window's upper end, is therefore no sign that it's stable. In the other limit, if its carbon can also become graphite with no barrier, which may be too easy, the precursor alone first goes on depositing at 375 °C in rev-vdW-DF2.", "rev-vdW-DF2": 323.0, "r²SCAN+rVV10": 323.0, "optB88-vdW": 323.0, "RPBE": 323.0}, {"member": "Ti(CH3)Cl3", "note": "Perhaps lower in rev-vdW-DF2, r²SCAN+rVV10, optB88-vdW and RPBE. Any metal from the precursor by itself grows at this compound face's rates, though it would soon cover the face, so such growth may be false. The precursor's carbon has no sink in the model's main runs, so any that stays shuts the face, and limits the growth by assumption. A lack of deposition by the precursor alone, or a window's upper end, is therefore no sign that it's stable. In the other limit, if its carbon can also become graphite with no barrier, which may be too easy, the precursor alone first goes on depositing at 275 °C in rev-vdW-DF2. TiCl3 leaves as fast as its vapour pressure in the model allows at 200 to 225 °C in r²SCAN+rVV10; 225 to 250 °C in optB88-vdW. That rate is an upper bound, and the pressure can be several powers of ten off, so any etching, onset or end of growth there is unsure.", "rev-vdW-DF2": 323.0, "r²SCAN+rVV10": 323.0, "optB88-vdW": 323.0, "RPBE": 323.0}, {"member": "Ti(CH3CH(CH3)O)4", "note": "Perhaps lower in rev-vdW-DF2, r²SCAN+rVV10 and optB88-vdW. With shared crowding, 498 K. Any metal from the precursor by itself grows at this compound face's rates, though it would soon cover the face, so such growth may be false. The precursor's carbon has no sink in the model's main runs, so any that stays shuts the face, and limits the growth by assumption. A lack of deposition by the precursor alone, or a window's upper end, is therefore no sign that it's stable. In the other limit, if its carbon can also become graphite with no barrier, which may be too easy, the precursor alone first goes on depositing at 300 °C in rev-vdW-DF2.", "rev-vdW-DF2": 323.0, "r²SCAN+rVV10": 323.0, "optB88-vdW": 323.0, "RPBE": 648.0}, {"member": "Ti(N(CH3)2)2Cl2", "note": "Perhaps lower in rev-vdW-DF2, r²SCAN+rVV10, optB88-vdW and RPBE. Any metal from the precursor by itself grows at this compound face's rates, though it would soon cover the face, so such growth may be false. The precursor's carbon has no sink in the model's main runs, so any that stays shuts the face, and limits the growth by assumption. A lack of deposition by the precursor alone, or a window's upper end, is therefore no sign that it's stable. In the other limit, if its carbon can also become graphite with no barrier, which may be too easy, the precursor alone first goes on depositing at 500 °C in rev-vdW-DF2.", "rev-vdW-DF2": 323.0, "r²SCAN+rVV10": 323.0, "optB88-vdW": 323.0, "RPBE": 323.0}, {"member": "Ti(N(CH3)2)3Cp", "note": "None up to 923 K in RPBE. Perhaps lower in rev-vdW-DF2, r²SCAN+rVV10 and optB88-vdW. As the precursor lands, a ligand already lets go of much of its hold on the metal, so its binding includes that, and its first barriers aren't those of the whole molecule. Whether a search finds such a form is partly chance, and can make similar precursors' binding differ by over 2 eV. The precursor's carbon has no sink in the model's main runs, so any that stays shuts the face, and limits the growth by assumption. A lack of deposition by the precursor alone, or a window's upper end, is therefore no sign that it's stable. In the other limit, if its carbon can also become graphite with no barrier, which may be too easy, the precursor alone first goes on depositing at 400 °C in rev-vdW-DF2.", "rev-vdW-DF2": 323.0, "r²SCAN+rVV10": 323.0, "optB88-vdW": 323.0}, {"member": "Ti(N(CH3)2)4", "note": "None up to 923 K in RPBE. Perhaps lower in rev-vdW-DF2, r²SCAN+rVV10 and optB88-vdW. The precursor's carbon has no sink in the model's main runs, so any that stays shuts the face, and limits the growth by assumption. A lack of deposition by the precursor alone, or a window's upper end, is therefore no sign that it's stable. In the other limit, if its carbon can also become graphite with no barrier, which may be too easy, the precursor alone first goes on depositing at 375 °C in rev-vdW-DF2.", "rev-vdW-DF2": 323.0, "r²SCAN+rVV10": 323.0, "optB88-vdW": 323.0}, {"member": "TiCpCl3", "note": "With shared crowding, 573 K. The precursor's carbon has no sink in the model's main runs, so any that stays shuts the face, and limits the growth by assumption. A lack of deposition by the precursor alone, or a window's upper end, is therefore no sign that it's stable. In the other limit, if its carbon can also become graphite with no barrier, which may be too easy, the precursor alone first goes on depositing at 425 °C in rev-vdW-DF2.", "rev-vdW-DF2": 423.0, "r²SCAN+rVV10": 473.0, "optB88-vdW": 423.0, "RPBE": 573.0}], "agreement": {"all methods but RPBE": {"on_each_member's_sign": {"agree": 8, "disagree": 0}, "on_each_pair's_order": {"agree": 7, "disagree": 0, "too_close_to_tell": 21}}, "all methods": {"on_each_member's_sign": {"agree": 8, "disagree": 0}, "on_each_pair's_order": {"agree": 6, "disagree": 1, "too_close_to_tell": 21}}, "r²SCAN+rVV10 against rev-vdW-DF2": {"on_each_member's_sign": {"agree": 8, "disagree": 0}, "on_each_pair's_order": {"agree": 7, "disagree": 0, "too_close_to_tell": 21}, "mean_difference": 6.25, "mean_absolute_difference_as_percent_of_the_mean_size": 1.9, "mean_absolute_difference_in_changes_between_members_as_percent_of_their_mean_size": null}, "optB88-vdW against rev-vdW-DF2": {"on_each_member's_sign": {"agree": 8, "disagree": 0}, "on_each_pair's_order": {"agree": 7, "disagree": 0, "too_close_to_tell": 21}, "mean_difference": 0.0, "mean_absolute_difference_as_percent_of_the_mean_size": 0.0, "mean_absolute_difference_in_changes_between_members_as_percent_of_their_mean_size": null}, "RPBE against rev-vdW-DF2": {"on_each_member's_sign": {"agree": 5, "disagree": 0}, "on_each_pair's_order": {"agree": 3, "disagree": 1, "too_close_to_tell": 6}, "mean_difference": 95.0, "mean_absolute_difference_as_percent_of_the_mean_size": 27.7, "mean_absolute_difference_in_changes_between_members_as_percent_of_their_mean_size": 400.0}}}, {"quantity": "the lowest temperature at which the precursor by itself goes on depositing if its carbon can also become graphite with no barrier, in K", "methods_and_checks": ["Our own mean-field simulations of thermal ALD on one face of the film, every 25 °C from 50 to 650 °C, with rate constants from plane-wave DFT: rev-vdW-DF2's structures and vibrations, and each functional's single points. The model has only the film's own surface and buries free carbon only where a quantity says so, so it can miss the decomposition that ends a real window. It assumes that by-products never return, so that an uphill cycle can run, that a dose of Si or B limits itself, and that just one layer of a compound film can react in a cycle, and mixes freely. It also assumes that H and a co-reactant's own species don't crowd the precursor's, though in DFT's layers they do. Many windows rest on that, so a note gives rev-vdW-DF2's value with shared crowding where it differs. Each cycle has its own list of steps, whose choice can change a carbon-bearing precursor's growth hundreds of times, and decide whether there is any. A full layer can jam, since a step's products need their whole size in it, which can give a false lack of growth. Growth can be very sensitive to those sizes: making one residue 7% smaller cut one cycle's a hundredfold, and giving fragments that differ only in H their own sizes, in place of one, moved some onsets by over 200 K, in several functionals alike. Growth counts as the film's where it's near its composition, the precursor doesn't go on depositing with its residues, and no one foreign solid stays favoured, with over one atom a nm² of its foreign elements on the face, through all the doses (in unlimited growth, the precursor's) of the last cycle, or of most of the last ones where they swing. One usually is after some dose, so a real film may be impure. Growth doesn't count as self-limited where a longer dose of the precursor, or of a co-reactant with Al or Zn, was found to raise the deposit steeply, to several layers. All four functionals put every checked deposition from a halide, a carbonyl or RuO4 too far uphill, by about half of its enthalpy's mean size, so a lack of growth, or etching, may be false even where they agree. This model missed our pass mark against published processes (70% of each outcome right, and temperatures within 50 K, better than guessing their median and 75% in order). So did an earlier version, whose cases guided its changes. It ran at its own doses, on flat faces, and is fitted to no case, but wasn't built blind to any. Growth counted, self-limited or not, at any temperature that the paper tried, unless one foreign solid stayed favoured. The figures are rev-vdW-DF2's. Its new cases are too few for a pass. Of 6 processes that grew the metal, it grew it in 3, but all of those are just old cases with one more dose. In 6 that grew an oxide or a nitride, it grew no metal, but nothing else either. For 7 precursors, its temperatures of decomposition were a mean 219 K from the published ones (42% of the absolute temperature; +162 K with its sign), or 120 K (23%; +40 K) if their carbon can become graphite, against 85 K for guessing their median. Many of the published ones are only upper bounds, and one is disputed. On the old cases, which are no test of the changes, it grew the metal in 19 of the 24 that did (RPBE in 4, and rev-vdW-DF2 in 2 if every adsorbate crowds every other), and wrongly in 3 of the 11 that didn't. It was off by 78 K (16%; +58 K) in 18 lowest reported temperatures of growth, against 47 K for guessing, and by 267 K (50%; +255 K) in 8 of decomposition, or 126 K (24%; +37 K) with graphite, against 86 K. Temperatures outside 50 to 650 °C count as those ends, and without graphite 9 of the 15 precursors didn't decompose below 650 °C. Most of the processes that grew the metal burn the ligands of Ru, Rh or Ir, and none confirms the model's growth from a chloride, or of a silicide or an aluminide. The model also missed our pass mark on published processes for Co, Cu, Ni, Pt, W and four nitrides, with no silicide or aluminide among them. They were listed beforehand, but the model was then changed after runs on closely related cycles, and a few weren't calculated. In rev-vdW-DF2 it grew the metal in 13 of 15 that did (7 if every adsorbate crowds every other, and 4 in RPBE), though two of those were only a Cu precursor's own decomposition. The count stayed at 13 until more of nitrogen's steps were added, which made it 14, but that came after these results had been seen, so the gain is no test. It grew the metal in just 2 of 12 more that had been set aside as poorer tests. It grew a conducting nitride in 2 of 10 that did, and only from 450 °C. Of 28 that gave an oxide, another nitride or nothing, it wrongly grew the conductor in 11 (4 with that crowding), and nothing in 14. With O₂ or O₃ as the only co-reactant, all 12 processes of Co, Cu, Ni and W really gave oxides, but it gave the metal in 7. It was off by a mean 122 K (23% of the absolute temperature; +89 K with its sign) in 11 lowest reported temperatures of growth, most of all on the nitrides, against 79 K for guessing their median. In 11 temperatures of decomposition, many only bounds and none on Cu or Ni, it was off by 264 K (51%; +264 K), or 135 K (26%; +84 K) with graphite, against 66 K. Those figures count as 650 °C the 2 that didn't grow below that, and the 7 that didn't decompose (1 with graphite)."], "members": [{"member": "Ti(C6H6)2", "note": "No temperature can be given in RPBE. With shared crowding, 623 K. The precursor's carbon has no sink in the model's main runs, so any that stays shuts the face, and limits the growth by assumption. A lack of deposition by the precursor alone, or a window's upper end, is therefore no sign that it's stable. In the other limit, if its carbon can also become graphite with no barrier, which may be too easy, the precursor alone first goes on depositing at 325 °C in rev-vdW-DF2.", "rev-vdW-DF2": 598.0, "r²SCAN+rVV10": 623.0, "optB88-vdW": 598.0}, {"member": "Ti(CH3)2Cp2", "note": "The precursor's carbon has no sink in the model's main runs, so any that stays shuts the face, and limits the growth by assumption. A lack of deposition by the precursor alone, or a window's upper end, is therefore no sign that it's stable. In the other limit, if its carbon can also become graphite with no barrier, which may be too easy, the precursor alone first goes on depositing at 375 °C in rev-vdW-DF2.", "rev-vdW-DF2": 648.0, "r²SCAN+rVV10": 673.0, "optB88-vdW": 623.0, "RPBE": 773.0}, {"member": "Ti(CH3)Cl3", "note": "With shared crowding, 498 K. Any metal from the precursor by itself grows at this compound face's rates, though it would soon cover the face, so such growth may be false. The precursor's carbon has no sink in the model's main runs, so any that stays shuts the face, and limits the growth by assumption. A lack of deposition by the precursor alone, or a window's upper end, is therefore no sign that it's stable. In the other limit, if its carbon can also become graphite with no barrier, which may be too easy, the precursor alone first goes on depositing at 275 °C in rev-vdW-DF2. TiCl3 leaves as fast as its vapour pressure in the model allows at 200 to 225 °C in r²SCAN+rVV10; 225 to 250 °C in optB88-vdW. That rate is an upper bound, and the pressure can be several powers of ten off, so any etching, onset or end of growth there is unsure.", "rev-vdW-DF2": 548.0, "r²SCAN+rVV10": 548.0, "optB88-vdW": 548.0, "RPBE": 598.0}, {"member": "Ti(CH3CH(CH3)O)4", "note": "Any metal from the precursor by itself grows at this compound face's rates, though it would soon cover the face, so such growth may be false. The precursor's carbon has no sink in the model's main runs, so any that stays shuts the face, and limits the growth by assumption. A lack of deposition by the precursor alone, or a window's upper end, is therefore no sign that it's stable. In the other limit, if its carbon can also become graphite with no barrier, which may be too easy, the precursor alone first goes on depositing at 300 °C in rev-vdW-DF2.", "rev-vdW-DF2": 573.0, "r²SCAN+rVV10": 723.0, "optB88-vdW": 548.0, "RPBE": 523.0}, {"member": "Ti(N(CH3)2)2Cl2", "note": "No temperature can be given in RPBE. With shared crowding, 823 K. Any metal from the precursor by itself grows at this compound face's rates, though it would soon cover the face, so such growth may be false. The precursor's carbon has no sink in the model's main runs, so any that stays shuts the face, and limits the growth by assumption. A lack of deposition by the precursor alone, or a window's upper end, is therefore no sign that it's stable. In the other limit, if its carbon can also become graphite with no barrier, which may be too easy, the precursor alone first goes on depositing at 500 °C in rev-vdW-DF2.", "rev-vdW-DF2": 773.0, "r²SCAN+rVV10": 773.0, "optB88-vdW": 823.0}, {"member": "Ti(N(CH3)2)3Cp", "note": "No temperature can be given in RPBE. As the precursor lands, a ligand already lets go of much of its hold on the metal, so its binding includes that, and its first barriers aren't those of the whole molecule. Whether a search finds such a form is partly chance, and can make similar precursors' binding differ by over 2 eV. The precursor's carbon has no sink in the model's main runs, so any that stays shuts the face, and limits the growth by assumption. A lack of deposition by the precursor alone, or a window's upper end, is therefore no sign that it's stable. In the other limit, if its carbon can also become graphite with no barrier, which may be too easy, the precursor alone first goes on depositing at 400 °C in rev-vdW-DF2.", "rev-vdW-DF2": 673.0, "r²SCAN+rVV10": 898.0, "optB88-vdW": 648.0}, {"member": "Ti(N(CH3)2)4", "note": "No temperature can be given in RPBE. With shared crowding, 623 K. The precursor's carbon has no sink in the model's main runs, so any that stays shuts the face, and limits the growth by assumption. A lack of deposition by the precursor alone, or a window's upper end, is therefore no sign that it's stable. In the other limit, if its carbon can also become graphite with no barrier, which may be too easy, the precursor alone first goes on depositing at 375 °C in rev-vdW-DF2.", "rev-vdW-DF2": 648.0, "r²SCAN+rVV10": 923.0, "optB88-vdW": 673.0}, {"member": "TiCpCl3", "note": "The precursor's carbon has no sink in the model's main runs, so any that stays shuts the face, and limits the growth by assumption. A lack of deposition by the precursor alone, or a window's upper end, is therefore no sign that it's stable. In the other limit, if its carbon can also become graphite with no barrier, which may be too easy, the precursor alone first goes on depositing at 425 °C in rev-vdW-DF2.", "rev-vdW-DF2": 698.0, "r²SCAN+rVV10": 748.0, "optB88-vdW": 698.0, "RPBE": 748.0}], "agreement": {"all methods but RPBE": {"on_each_member's_sign": {"agree": 8, "disagree": 0}, "on_each_pair's_order": {"agree": 15, "disagree": 6, "too_close_to_tell": 7}}, "all methods": {"on_each_member's_sign": {"agree": 8, "disagree": 0}, "on_each_pair's_order": {"agree": 14, "disagree": 7, "too_close_to_tell": 7}}, "r²SCAN+rVV10 against rev-vdW-DF2": {"on_each_member's_sign": {"agree": 8, "disagree": 0}, "on_each_pair's_order": {"agree": 16, "disagree": 4, "too_close_to_tell": 8}, "mean_difference": 93.8, "mean_absolute_difference_as_percent_of_the_mean_size": 14.5, "mean_absolute_difference_in_changes_between_members_as_percent_of_their_mean_size": 142.3}, "optB88-vdW against rev-vdW-DF2": {"on_each_member's_sign": {"agree": 8, "disagree": 0}, "on_each_pair's_order": {"agree": 20, "disagree": 0, "too_close_to_tell": 8}, "mean_difference": 0.0, "mean_absolute_difference_as_percent_of_the_mean_size": 2.9, "mean_absolute_difference_in_changes_between_members_as_percent_of_their_mean_size": 35.1}, "RPBE against rev-vdW-DF2": {"on_each_member's_sign": {"agree": 4, "disagree": 0}, "on_each_pair's_order": {"agree": 4, "disagree": 0, "too_close_to_tell": 2}, "mean_difference": 43.8, "mean_absolute_difference_as_percent_of_the_mean_size": 11.1}}}, {"quantity": "the width of the film's window of self-limited growth up to 400 °C, in K (25 for each temperature in it)", "methods_and_checks": ["Our own mean-field simulations of thermal ALD on one face of the film, every 25 °C from 50 to 650 °C, with rate constants from plane-wave DFT: rev-vdW-DF2's structures and vibrations, and each functional's single points. The model has only the film's own surface and buries free carbon only where a quantity says so, so it can miss the decomposition that ends a real window. It assumes that by-products never return, so that an uphill cycle can run, that a dose of Si or B limits itself, and that just one layer of a compound film can react in a cycle, and mixes freely. It also assumes that H and a co-reactant's own species don't crowd the precursor's, though in DFT's layers they do. Many windows rest on that, so a note gives rev-vdW-DF2's value with shared crowding where it differs. Each cycle has its own list of steps, whose choice can change a carbon-bearing precursor's growth hundreds of times, and decide whether there is any. A full layer can jam, since a step's products need their whole size in it, which can give a false lack of growth. Growth can be very sensitive to those sizes: making one residue 7% smaller cut one cycle's a hundredfold, and giving fragments that differ only in H their own sizes, in place of one, moved some onsets by over 200 K, in several functionals alike. Growth counts as the film's where it's near its composition, the precursor doesn't go on depositing with its residues, and no one foreign solid stays favoured, with over one atom a nm² of its foreign elements on the face, through all the doses (in unlimited growth, the precursor's) of the last cycle, or of most of the last ones where they swing. One usually is after some dose, so a real film may be impure. Growth doesn't count as self-limited where a longer dose of the precursor, or of a co-reactant with Al or Zn, was found to raise the deposit steeply, to several layers. All four functionals put every checked deposition from a halide, a carbonyl or RuO4 too far uphill, by about half of its enthalpy's mean size, so a lack of growth, or etching, may be false even where they agree. This model missed our pass mark against published processes (70% of each outcome right, and temperatures within 50 K, better than guessing their median and 75% in order). So did an earlier version, whose cases guided its changes. It ran at its own doses, on flat faces, and is fitted to no case, but wasn't built blind to any. Growth counted, self-limited or not, at any temperature that the paper tried, unless one foreign solid stayed favoured. The figures are rev-vdW-DF2's. Its new cases are too few for a pass. Of 6 processes that grew the metal, it grew it in 3, but all of those are just old cases with one more dose. In 6 that grew an oxide or a nitride, it grew no metal, but nothing else either. For 7 precursors, its temperatures of decomposition were a mean 219 K from the published ones (42% of the absolute temperature; +162 K with its sign), or 120 K (23%; +40 K) if their carbon can become graphite, against 85 K for guessing their median. Many of the published ones are only upper bounds, and one is disputed. On the old cases, which are no test of the changes, it grew the metal in 19 of the 24 that did (RPBE in 4, and rev-vdW-DF2 in 2 if every adsorbate crowds every other), and wrongly in 3 of the 11 that didn't. It was off by 78 K (16%; +58 K) in 18 lowest reported temperatures of growth, against 47 K for guessing, and by 267 K (50%; +255 K) in 8 of decomposition, or 126 K (24%; +37 K) with graphite, against 86 K. Temperatures outside 50 to 650 °C count as those ends, and without graphite 9 of the 15 precursors didn't decompose below 650 °C. Most of the processes that grew the metal burn the ligands of Ru, Rh or Ir, and none confirms the model's growth from a chloride, or of a silicide or an aluminide. The model also missed our pass mark on published processes for Co, Cu, Ni, Pt, W and four nitrides, with no silicide or aluminide among them. They were listed beforehand, but the model was then changed after runs on closely related cycles, and a few weren't calculated. In rev-vdW-DF2 it grew the metal in 13 of 15 that did (7 if every adsorbate crowds every other, and 4 in RPBE), though two of those were only a Cu precursor's own decomposition. The count stayed at 13 until more of nitrogen's steps were added, which made it 14, but that came after these results had been seen, so the gain is no test. It grew the metal in just 2 of 12 more that had been set aside as poorer tests. It grew a conducting nitride in 2 of 10 that did, and only from 450 °C. Of 28 that gave an oxide, another nitride or nothing, it wrongly grew the conductor in 11 (4 with that crowding), and nothing in 14. With O₂ or O₃ as the only co-reactant, all 12 processes of Co, Cu, Ni and W really gave oxides, but it gave the metal in 7. It was off by a mean 122 K (23% of the absolute temperature; +89 K with its sign) in 11 lowest reported temperatures of growth, most of all on the nitrides, against 79 K for guessing their median. In 11 temperatures of decomposition, many only bounds and none on Cu or Ni, it was off by 264 K (51%; +264 K), or 135 K (26%; +84 K) with graphite, against 66 K. Those figures count as 650 °C the 2 that didn't grow below that, and the 7 that didn't decompose (1 with graphite)."], "members": [{"member": "Ti(C6H6)2", "note": "The precursor's carbon has no sink in the model's main runs, so any that stays shuts the face, and limits the growth by assumption. A lack of deposition by the precursor alone, or a window's upper end, is therefore no sign that it's stable. In the other limit, if its carbon can also become graphite with no barrier, which may be too easy, the precursor alone first goes on depositing at 325 °C in rev-vdW-DF2. Near or below the simulated amounts of Si*, DFT's layers rebuild the face or react, so their saturation is unsure, and a real face may go on reacting.", "rev-vdW-DF2": 0.0, "r²SCAN+rVV10": 0.0, "optB88-vdW": 0.0, "RPBE": 0.0}, {"member": "Ti(CH3)2Cp2", "note": "The precursor's carbon has no sink in the model's main runs, so any that stays shuts the face, and limits the growth by assumption. A lack of deposition by the precursor alone, or a window's upper end, is therefore no sign that it's stable. In the other limit, if its carbon can also become graphite with no barrier, which may be too easy, the precursor alone first goes on depositing at 375 °C in rev-vdW-DF2. Near or below the simulated amounts of Si*, DFT's layers rebuild the face or react, so their saturation is unsure, and a real face may go on reacting.", "rev-vdW-DF2": 0.0, "r²SCAN+rVV10": 0.0, "optB88-vdW": 0.0, "RPBE": 0.0}, {"member": "Ti(CH3)Cl3", "note": "Any metal from the precursor by itself grows at this compound face's rates, though it would soon cover the face, so such growth may be false. The precursor's carbon has no sink in the model's main runs, so any that stays shuts the face, and limits the growth by assumption. A lack of deposition by the precursor alone, or a window's upper end, is therefore no sign that it's stable. In the other limit, if its carbon can also become graphite with no barrier, which may be too easy, the precursor alone first goes on depositing at 275 °C in rev-vdW-DF2. TiCl3 leaves as fast as its vapour pressure in the model allows at 200 to 225 °C in r²SCAN+rVV10; 225 to 250 °C in optB88-vdW. That rate is an upper bound, and the pressure can be several powers of ten off, so any etching, onset or end of growth there is unsure. Near or below the simulated amounts of Si*, DFT's layers rebuild the face or react, so their saturation is unsure, and a real face may go on reacting.", "rev-vdW-DF2": 0.0, "r²SCAN+rVV10": 0.0, "optB88-vdW": 0.0, "RPBE": 0.0}, {"member": "Ti(CH3CH(CH3)O)4", "note": "Any metal from the precursor by itself grows at this compound face's rates, though it would soon cover the face, so such growth may be false. The precursor's carbon has no sink in the model's main runs, so any that stays shuts the face, and limits the growth by assumption. A lack of deposition by the precursor alone, or a window's upper end, is therefore no sign that it's stable. In the other limit, if its carbon can also become graphite with no barrier, which may be too easy, the precursor alone first goes on depositing at 300 °C in rev-vdW-DF2. Near or below the simulated amounts of Si*, DFT's layers rebuild the face or react, so their saturation is unsure, and a real face may go on reacting.", "rev-vdW-DF2": 0.0, "r²SCAN+rVV10": 0.0, "optB88-vdW": 0.0, "RPBE": 0.0}, {"member": "Ti(N(CH3)2)2Cl2", "note": "Any metal from the precursor by itself grows at this compound face's rates, though it would soon cover the face, so such growth may be false. The precursor's carbon has no sink in the model's main runs, so any that stays shuts the face, and limits the growth by assumption. A lack of deposition by the precursor alone, or a window's upper end, is therefore no sign that it's stable. In the other limit, if its carbon can also become graphite with no barrier, which may be too easy, the precursor alone first goes on depositing at 500 °C in rev-vdW-DF2. Near or below the simulated amounts of Si*, DFT's layers rebuild the face or react, so their saturation is unsure, and a real face may go on reacting.", "rev-vdW-DF2": 0.0, "r²SCAN+rVV10": 0.0, "optB88-vdW": 0.0, "RPBE": 0.0}, {"member": "Ti(N(CH3)2)3Cp", "note": "As the precursor lands, a ligand already lets go of much of its hold on the metal, so its binding includes that, and its first barriers aren't those of the whole molecule. Whether a search finds such a form is partly chance, and can make similar precursors' binding differ by over 2 eV. The precursor's carbon has no sink in the model's main runs, so any that stays shuts the face, and limits the growth by assumption. A lack of deposition by the precursor alone, or a window's upper end, is therefore no sign that it's stable. In the other limit, if its carbon can also become graphite with no barrier, which may be too easy, the precursor alone first goes on depositing at 400 °C in rev-vdW-DF2. Near or below the simulated amounts of Si*, DFT's layers rebuild the face or react, so their saturation is unsure, and a real face may go on reacting.", "rev-vdW-DF2": 0.0, "r²SCAN+rVV10": 0.0, "optB88-vdW": 0.0, "RPBE": 0.0}, {"member": "Ti(N(CH3)2)4", "note": "The precursor's carbon has no sink in the model's main runs, so any that stays shuts the face, and limits the growth by assumption. A lack of deposition by the precursor alone, or a window's upper end, is therefore no sign that it's stable. In the other limit, if its carbon can also become graphite with no barrier, which may be too easy, the precursor alone first goes on depositing at 375 °C in rev-vdW-DF2. Near or below the simulated amounts of Si*, DFT's layers rebuild the face or react, so their saturation is unsure, and a real face may go on reacting.", "rev-vdW-DF2": 0.0, "r²SCAN+rVV10": 0.0, "optB88-vdW": 0.0, "RPBE": 0.0}, {"member": "TiBr4", "note": "Up to 400 °C the film is etched as TiBr3 in only some functionals (400 °C in RPBE), so that may be their error. Near or below the simulated amounts of Si*, DFT's layers rebuild the face or react, so their saturation is unsure, and a real face may go on reacting.", "rev-vdW-DF2": 0.0, "r²SCAN+rVV10": 0.0, "optB88-vdW": 0.0}, {"member": "TiCl4", "note": "Whether the film grows up to 400 °C in rev-vdW-DF2 is reversed if a metal atom can join or leave the film with one halogen, as at a kink. Near or below the simulated amounts of Si*, DFT's layers rebuild the face or react, so their saturation is unsure, and a real face may go on reacting.", "rev-vdW-DF2": 0.0, "r²SCAN+rVV10": 0.0, "optB88-vdW": 0.0}, {"member": "TiCpCl3", "note": "The precursor's carbon has no sink in the model's main runs, so any that stays shuts the face, and limits the growth by assumption. A lack of deposition by the precursor alone, or a window's upper end, is therefore no sign that it's stable. In the other limit, if its carbon can also become graphite with no barrier, which may be too easy, the precursor alone first goes on depositing at 425 °C in rev-vdW-DF2. Near or below the simulated amounts of Si*, DFT's layers rebuild the face or react, so their saturation is unsure, and a real face may go on reacting.", "rev-vdW-DF2": 0.0, "r²SCAN+rVV10": 0.0, "optB88-vdW": 0.0, "RPBE": 0.0}, {"member": "TiF4", "note": "TiF3 leaves as fast as its vapour pressure in the model allows at 275 to 325 °C in rev-vdW-DF2; 375 to 475 °C in r²SCAN+rVV10; 325 to 400 °C in optB88-vdW. That rate is an upper bound, and the pressure can be several powers of ten off, so any etching, onset or end of growth there is unsure. Whether the film grows up to 400 °C in rev-vdW-DF2 is reversed if a metal atom can join or leave the film with one halogen, as at a kink. Near or below the simulated amounts of Si*, DFT's layers rebuild the face or react, so their saturation is unsure, and a real face may go on reacting.", "rev-vdW-DF2": 0.0, "r²SCAN+rVV10": 0.0}, {"member": "TiI4", "note": "With shared crowding, 0 K. TiI3 (which is assumed to be as volatile as TiBr3) leaves as fast as its vapour pressure in the model allows at 200 to 225 °C in r²SCAN+rVV10. That rate is an upper bound, and the pressure can be several powers of ten off, so any etching, onset or end of growth there is unsure. Up to 400 °C the film is etched as TiI3 (which is assumed to be as volatile as TiBr3) in only some functionals (375 to 400 °C in RPBE), so that may be their error. Near or below the simulated amounts of Si*, DFT's layers rebuild the face or react, so their saturation is unsure, and a real face may go on reacting.", "r²SCAN+rVV10": 0.0, "optB88-vdW": 0.0}]}]}